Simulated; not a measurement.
{"film": "amorphous In–Zn oxide (In:Zn = 1:2)", "defect": "one added O", "series": "Added O atoms in amorphous In–Zn oxide (In:Zn = 1:2), from site to site", "method": "Plane-wave PAW DFT in our DFT code, at the one k-point (¼, ¼, ¼) and at the film's own fixed lattice. r²SCAN found the structures, with the middle of a smooth cutoff at 330 eV in the searches and then at 540 eV. HSE06, DD-PBE0 and HISS are single points at those structures, at 510 eV. DD-PBE0 has 1/ε∞ = 0.249 of exact exchange, by the film's calculated ε∞, and HISS is a double range-separated hybrid. An even number of electrons was relaxed without spin, and then tested for a lower magnetic state in r²SCAN, but in the hybrids only at a peroxide's saddles with a narrow gap. \"HSE06, relaxed\" is no single point, but has each structure converged again in HSE06. At each charge DFT relaxed starting structures about the site. Where a first round of those gave a form of the wanted sort, with an even number of electrons, a learned potential proposed more. The lowest form of that sort was taken, which needn't be the lowest in the cell. Where hops were searched, it then settled, step by step, into any lower minimum that it reaches with its charge kept, either over less than 0.2 eV or, if that minimum is no hop away, by a way no higher than its lowest hop. The film wasn't annealed about it. At −2 the added O is an oxide ion like the rest, and is taken to be the one that is left over when all O are matched to the perfect film's sites by the least movement. At 0 two O are bonded, as a peroxide. The first starts lay within about 3.5 Å of the chosen O, and were followed wherever they relaxed to. The charge −1, which has one hole within 4.2 Å of the added O, was searched from their forms. A single hole counts as trapped if two atoms have at least 0.45 of its spin in r²SCAN, by Hirshfeld's moments. r²SCAN tends to spread a hole, and to distort the film too little about it. It may find none where a hybrid would, and the hybrids' single points may bind one too weakly. That, or a missed form, would make the correlation energy U too low. So a hole was also relaxed in HSE06 directly, with the metals pushed back from one O near the defect, and the spin set there. It began from r²SCAN's lowest minimum, or from the form with no hole, and r²SCAN's starts may include its result. In \"HSE06, relaxed\", levels and comparisons between sites take the lower of the two forms, unless that hole went over 4.2 Å away. Where it's over 0.1 eV the lower, those comparisons leave out the other methods' values that involve this charge, as a film's means always do. They leave out those values in every method where HSE06's hole didn't stay at the defect, and r²SCAN's lies over 0.2 eV above one that spread or went elsewhere. A hop moves the defect by over 1.5 Å, or changes which anions are bonded to each other. It keeps its charge all the way, and in r²SCAN has a barrier back of at least 0.15 eV. Ways on which the charge leaves for a band weren't aimed at, and don't count. An oxide ion often moves by pushing on the next, so any O within 3 Å of it may make that move. But where the spare's own place moves no more than 1.5 Å, it's called a rearrangement, and isn't ranked among the ion's hops. A peroxide's paths were searched without spin, so a lower one on which its two holes part would be missed. A hop's barrier is r²SCAN's highest saddle over the start, with no zero-point energy or correction for images. Where it has several, those within 0.1 eV of that one were tested too, and some lower ones, as where its prefactor is large. So was every saddle at which a peroxide's bond is over 1.6 Å long, or shared with a third O, as the hybrids raise those. Its rate adds the waiting time over any of them that lengthens the wait by a quarter or more in some method. An untested one may still be the slowest. A rate is along that one way, and counts no time in any minimum but the start. A hop's end may fall further. A single hop may be undone, so these aren't the activation energies of diffusion. Climbing-image nudged elastic bands (NEBs) ran towards the likeliest neighbouring minima. A saddle was sought at each hump, and any that converged was relaxed down both sides, until saddles, or NEBs with no hump, joined the two ends, or a few rounds had run. The lowest hops found are given, with each sort of end in turn. Rates are from harmonic transition-state theory with quantum modes and no thermal expansion, times Skodje and Truhlar's tunnelling factor for a parabolic barrier. A prefactor is one saddle's rate divided by exp(−barrier/kT), so it includes the zero-point energy, which the barrier leaves out. Every method's rate has r²SCAN's prefactor, in which any other mode within 15 cm⁻¹ of zero counts as 15. The modes are the whole cell's, at the lower cutoff. Structures and charges are r²SCAN's. A way that was still unjoined after a few rounds of NEBs was dropped, unless those put it under every joined hop, in which case more were run. In, Ga and Zn count as bonded to O, F or N within 2.65, 2.35 and 2.5 Å, and to Cl within 0.35 more. Two anions are bonded within 2.1 Å, or 2.3 with Cl. A metal's count of O leaves out an added O₂. Its bond to O is broken or made if it passes that length by 0.15 Å on both sides.", "film's_making": "The film is modelled by 7 cubic, periodic and stoichiometric cells of 156 atoms, with no surface and no hydrogen of their own. A learned potential cooled each from a melt, at 10 K/ps from 1,900 to 700 K, at no pressure. 1 more of this film's cells was dropped for beginning to crystallise. r²SCAN relaxed the cells to zero pressure, though a cube keeps a shear stress of about 1 GPa, and aged them: it put a vacancy (neutral, and +2) or a proton at each O, or a hydride beside each metal atom, relaxed, undid that and relaxed again, and kept any form that was over 0.04 eV lower with no O–O or metal–metal bond. A wider search can still find lower ones. A sputtered or ALD film isn't made so, and its structure may differ.", "known_errors": "At 14 sites of seven such defects in two compositions, r²SCAN's search was repeated with about twice the starts and paths. Two, of F and Cl in an O's place, found lower starts and hadn't ended. Of the others' 14 lowest barriers, eight stayed within 0.05 eV, and six fell, by 3 to 23%, so a lower hop is often missed. Converged again in cells four times as large, in r²SCAN at the lower cutoff, 13 barriers moved by 0.06 eV (root mean square; 4% of their mean), and one of them by about 20%. Another, which moves 26 atoms, didn't converge there. At the same structures, 94 r²SCAN barriers, none of them O₂'s, differed in VASP by 0.05 eV (root mean square; 4% of their mean), and the oxide ion's by 9%. Against the RPA at the same structures, 131 barriers of F, Cl, N₂ and the oxide ion differed by 8% in r²SCAN, 4% in HSE06, 5% in DD-PBE0 and 14% in HISS (root mean squares, over their mean of 1.3 eV). But 31 of a peroxide were on average 5% under the RPA's in r²SCAN, and 28% over it in HSE06, 33% in DD-PBE0 and 55% in HISS. These defects' prefactors weren't tested, and nor was the harmonic approximation.", "lab_check": "We know of no measured barrier or rate that is surely this defect's, so these values are unchecked.", "cell": {"atoms": "In24 Zn48 O84", "side_Å": 12.44, "film's_density_g/cm³": 6.17}, "site": "cell 7, site 140, an O that was chosen at random, apart from its cell's others, though its defect then led to a lower form of the cell", "charges": [{"charge": "−2", "start": {"it_is": "an oxide ion", "its_anions": [{"atom": "O", "its_metals_(and_how_many_O_each_has)": "Zn at 1.99 Å (4 O), In at 2.24 Å (6 O), In at 2.26 Å (5 O), In at 2.30 Å (6 O)", "Bader_charge_e": -1.29}]}, "other_charges'_lowest_forms,_with_electrons_at_the_conduction_edge": {"0": {"away_Å": 5.3, "over_this_start,_with_that_move_but_no_barrier_eV": {"r²SCAN": 1.11, "HSE06": 1.42, "DD-PBE0": 2.02, "HISS": 2.42, "HSE06, relaxed": 1.46}}, "−1": {"away_Å": 4.6, "over_this_start,_with_that_move_but_no_barrier_eV": {"r²SCAN": 0.79, "HSE06": 1.14, "DD-PBE0": 1.45, "HISS": 1.78, "HSE06, relaxed": 1.17}}}, "search": "43 relaxations at neighbouring places, 43 NEBs and 39 saddles, some of which may be the same", "hops": [{"hop": "the spare oxide ion moves on", "the_spare's_place_moves,_whichever_O_takes_it,_by_Å": 3.9, "saddles_on_the_way": 5, "film's_change": {"furthest_move": "O by 1.91 Å", "move_over_0.5_Å": "12 O and 4 Zn", "bonds_broken": "6 In–O and 11 Zn–O", "bonds_made": "1 In–O and 14 Zn–O"}, "saddle": {"its_unstable_mode_moves_most": "Zn", "moving_O's_metals": "Zn at 1.86 Å (4 O), Zn at 1.93 Å (4 O), In at 2.19 Å (5 O)", "atoms_within_3.5_Å_of_the_moving_O_xyz": "O 0.00 0.00 0.00; Zn 1.08 -0.50 -1.43; Zn -0.07 -1.59 1.09; In 1.03 1.37 1.36; O 0.03 -0.07 2.56; Zn -2.58 -0.01 -0.67; O 0.33 2.81 0.07; O -0.32 -1.72 -2.31; O 2.20 1.10 -1.74; O 1.33 -2.88 0.49; O -2.99 -0.22 1.21; O -2.22 0.89 -2.33; Zn -1.88 0.18 2.83; Zn -0.85 -0.22 -3.36", "imaginary_wavenumber_cm⁻¹": 86}, "end": {"it_is": "an oxide ion", "its_anions": [{"atom": "O", "its_metals_(and_how_many_O_each_has)": "Zn at 1.89 Å (4 O), Zn at 1.97 Å (4 O), Zn at 2.03 Å (4 O), In at 2.31 Å (5 O)", "Bader_charge_e": -1.27}]}, "end_over_the_start_eV": {"r²SCAN": 0.86, "HSE06": 0.99, "DD-PBE0": 1.0, "HISS": 1.34, "HSE06, relaxed": 0.98}, "barrier_eV": {"r²SCAN": 1.03, "HSE06": 1.14, "DD-PBE0": 1.15, "HISS": 1.47, "HSE06, relaxed": 1.14}, "barrier's_range_across_methods": {"eV": 0.45, "percent_of_their_mean": 38}, "zero-point_change_eV": -0.08, "rates": {"100 °C": {"prefactor_THz": 30.0, "log10_of_the_rate_per_second": {"r²SCAN": -0.4, "HSE06": -2.0, "DD-PBE0": -2.1, "HISS": -6.4, "HSE06, relaxed": -1.9}, "range_in_decades": 6.1}, "250 °C": {"prefactor_THz": 21.0, "log10_of_the_rate_per_second": {"r²SCAN": 3.5, "HSE06": 2.3, "DD-PBE0": 2.2, "HISS": -0.9, "HSE06, relaxed": 2.3}, "range_in_decades": 4.3}, "400 °C": {"prefactor_THz": 19.0, "log10_of_the_rate_per_second": {"r²SCAN": 5.6, "HSE06": 4.7, "DD-PBE0": 4.7, "HISS": 2.2, "HSE06, relaxed": 4.7}, "range_in_decades": 3.4}}, "notes": ["Much of the cell rearranges on the way, so its barrier and prefactor may depend strongly on the cell's size."]}, {"hop": "the spare oxide ion moves on", "the_spare's_place_moves,_whichever_O_takes_it,_by_Å": 4.42, "saddles_on_the_way": 3, "film's_change": {"furthest_move": "O by 3.04 Å", "move_over_0.5_Å": "5 O, 6 Zn and 3 In", "bonds_broken": "9 In–O and 12 Zn–O", "bonds_made": "3 In–O and 11 Zn–O"}, "saddle": {"its_unstable_mode_moves_most": "Zn", "moving_O's_metals": "Zn at 1.86 Å (4 O), Zn at 1.90 Å (4 O), In at 2.05 Å (5 O)", "atoms_within_3.5_Å_of_the_moving_O_xyz": "O 0.00 0.00 0.00; Zn 1.00 -1.34 0.82; Zn -1.11 0.94 1.22; In 0.84 0.97 -1.60; O 1.10 -1.08 -2.31; O 0.64 1.55 2.32; O 2.82 -0.50 0.16; O -2.47 -0.51 1.44; O -1.06 0.81 -2.63; Zn 2.37 0.85 1.62; O -1.54 2.60 0.23; O 0.24 -1.56 2.77; Zn 0.15 3.49 -0.08", "imaginary_wavenumber_cm⁻¹": 59}, "end": {"it_is": "an oxide ion", "its_anions": [{"atom": "O", "its_metals_(and_how_many_O_each_has)": "Zn at 1.92 Å (5 O), Zn at 1.95 Å (4 O), Zn at 1.97 Å (4 O), Zn at 2.07 Å (4 O)", "Bader_charge_e": -1.28}]}, "end_over_the_start_eV": {"r²SCAN": 0.73, "HSE06": 0.66, "DD-PBE0": 0.67, "HISS": 0.61, "HSE06, relaxed": 0.66}, "barrier_eV": {"r²SCAN": 1.38, "HSE06": 1.47, "DD-PBE0": 1.47, "HISS": 1.63, "HSE06, relaxed": 1.45}, "barrier's_range_across_methods": {"eV": 0.25, "percent_of_their_mean": 17}, "zero-point_change_eV": -0.02, "rates": {"100 °C": {"prefactor_THz": 42.0, "log10_of_the_rate_per_second": {"r²SCAN": -5.1, "HSE06": -6.2, "DD-PBE0": -6.3, "HISS": -8.4, "HSE06, relaxed": -6.0}, "range_in_decades": 3.3}, "250 °C": {"prefactor_THz": 41.0, "log10_of_the_rate_per_second": {"r²SCAN": 0.3, "HSE06": -0.5, "DD-PBE0": -0.6, "HISS": -2.1, "HSE06, relaxed": -0.4}, "range_in_decades": 2.4}, "400 °C": {"prefactor_THz": 40.0, "log10_of_the_rate_per_second": {"r²SCAN": 3.2, "HSE06": 2.6, "DD-PBE0": 2.6, "HISS": 1.4, "HSE06, relaxed": 2.7}, "range_in_decades": 1.8}}, "notes": ["Much of the cell rearranges on the way, so its barrier and prefactor may depend strongly on the cell's size."]}], "barriers_of_the_other_hops_that_were_found,_in_r²SCAN_at_the_lower_cutoff_eV": [1.43, 1.45, 1.45, 1.93, 2.05], "notes": ["While its hops were searched, it settled 0.17 eV under the first search's lowest form, in r²SCAN, and they start from there.", "r²SCAN's search also met a minimum 0.23 eV under the start, with the defect 0.1 Å away and 2 of the atoms moved by over 0.5 Å.", "In r²SCAN and HSE06, another charge's lowest form lies under the top of every hop that was found, so it may sooner change its charge. Doing so in place may take more."]}, {"charge": "0", "start": {"it_is": "a peroxide ion", "bonds": ["O–O at 1.511 Å"], "its_anions": [{"atom": "O", "its_metals_(and_how_many_O_each_has)": "Zn at 1.97 Å (4 O), Zn at 2.23 Å (4 O), In at 2.33 Å (6 O)", "Bader_charge_e": -0.72}, {"atom": "O", "its_metals_(and_how_many_O_each_has)": "Zn at 1.93 Å (4 O), Zn at 2.12 Å (4 O), Zn at 2.47 Å (5 O)", "Bader_charge_e": -0.69}]}, "other_charges'_lowest_forms,_with_electrons_at_the_conduction_edge": {"−1": {"away_Å": 1.2, "over_this_start,_with_that_move_but_no_barrier_eV": {"r²SCAN": -0.32, "HSE06": -0.27, "DD-PBE0": -0.57, "HISS": -0.64, "HSE06, relaxed": -0.29}}, "−2": {"away_Å": 5.3, "over_this_start,_with_that_move_but_no_barrier_eV": {"r²SCAN": -1.11, "HSE06": -1.42, "DD-PBE0": -2.02, "HISS": -2.42, "HSE06, relaxed": -1.46}}}, "search": "36 relaxations at neighbouring places, 16 NEBs and 22 saddles, some of which may be the same", "hops": [{"hop": "the O–O bond passes to another pair of O", "saddles_on_the_way": 1, "film's_change": {"furthest_move": "O by 1.24 Å", "move_over_0.5_Å": "2 O", "bonds_broken": "2 In–O and 3 Zn–O"}, "saddle": {"its_unstable_mode_moves_most": "O", "bonds": ["O–O at 1.931 Å", "O–O at 2.050 Å"], "its_anions": [{"atom": "O", "its_metals_(and_how_many_O_each_has)": "Zn at 2.07 Å (4 O), In at 2.13 Å (6 O), In at 2.46 Å (6 O)", "Bader_charge_e": -0.99}, {"atom": "O", "its_metals_(and_how_many_O_each_has)": "Zn at 1.95 Å (4 O), In at 2.23 Å (6 O), Zn at 2.28 Å (4 O)", "Bader_charge_e": -0.74}, {"atom": "O", "its_metals_(and_how_many_O_each_has)": "Zn at 1.90 Å (4 O), Zn at 2.00 Å (4 O), Zn at 2.10 Å (5 O)", "Bader_charge_e": -1.04}], "moving_O's_metals": "Zn at 1.95 Å (4 O), In at 2.23 Å (6 O), Zn at 2.28 Å (4 O)", "atoms_within_3.5_Å_of_the_moving_O_xyz": "O 0.00 0.00 0.00; O 0.93 -0.95 -1.41; Zn -0.56 1.67 -0.82; O -0.32 1.03 1.74; In 1.16 -1.65 0.94; Zn -1.88 -1.22 0.41; Zn 1.50 1.44 1.40; O 2.66 -0.16 0.92; O -0.72 -2.60 1.13; O -1.76 1.03 -2.32; O -2.25 -1.88 -1.38; Zn 1.80 0.36 -2.75; In -0.37 -2.40 -2.25; O -3.04 -0.11 1.36; Zn -2.30 1.72 1.76; O -1.99 2.73 0.13; Zn 0.02 0.10 3.48", "imaginary_wavenumber_cm⁻¹": 281}, "end": {"it_is": "a peroxide ion", "bonds": ["O–O at 1.494 Å"], "its_anions": [{"atom": "O", "its_metals_(and_how_many_O_each_has)": "Zn at 2.04 Å (4 O), In at 2.16 Å (6 O)", "Bader_charge_e": -0.74}, {"atom": "O", "its_metals_(and_how_many_O_each_has)": "Zn at 2.01 Å (5 O), In at 2.20 Å (5 O)", "Bader_charge_e": -0.7}]}, "end_over_the_start_eV": {"r²SCAN": 0.48, "HSE06": 0.44, "DD-PBE0": 0.44, "HISS": 0.36, "HSE06, relaxed": 0.43}, "barrier_eV": {"r²SCAN": 1.02, "HSE06": 1.44, "DD-PBE0": 1.45, "HISS": 1.68, "HSE06, relaxed": 1.46}, "barrier's_range_across_methods": {"eV": 0.67, "percent_of_their_mean": 47}, "zero-point_change_eV": -0.03, "rates": {"100 °C": {"prefactor_THz": 56.0, "log10_of_the_rate_per_second": {"r²SCAN": 0.0, "HSE06": -5.7, "DD-PBE0": -5.9, "HISS": -9.0, "HSE06, relaxed": -5.9}, "range_in_decades": 9.0}, "250 °C": {"prefactor_THz": 51.0, "log10_of_the_rate_per_second": {"r²SCAN": 3.9, "HSE06": -0.2, "DD-PBE0": -0.3, "HISS": -2.5, "HSE06, relaxed": -0.3}, "range_in_decades": 6.4}, "400 °C": {"prefactor_THz": 49.0, "log10_of_the_rate_per_second": {"r²SCAN": 6.1, "HSE06": 2.9, "DD-PBE0": 2.8, "HISS": 1.1, "HSE06, relaxed": 2.8}, "range_in_decades": 5.0}}, "notes": ["At the saddle, in HSE06, DD-PBE0 and HISS, it's at least partly spin-polarised, though the structure was found without spin."]}], "barriers_of_the_other_hops_that_were_found,_in_r²SCAN_at_the_lower_cutoff_eV": [1.89, 1.93, 2.35], "notes": ["r²SCAN's search found a way at about 0.97 eV on which its charge or spin doesn't stay in place, and which isn't counted.", "In r²SCAN, HSE06, DD-PBE0, HISS and relaxed HSE06, another charge's lowest form lies under the top of every hop that was found, so it may sooner change its charge in a film that has free electrons. Doing so in place may take more."]}], "note_on_the_runs": "A run of rough relaxations has up to four, with the time of all and the steps of the longest.", "run_times": ["rough r²SCAN relaxations of a search, in our DFT code, 39 runs (157 atoms): 183 to 2,686 s each on 4 vCPUs (AMD EPYC, Intel Xeon).", "rough r²SCAN bands, with their saddles and descents, in our DFT code, 113 runs (157 atoms): 113 to 4,386 s each on 4 vCPUs (AMD EPYC, Intel Xeon).", "r²SCAN saddle search and single point, in our DFT code, 3 runs (157 atoms): 202 to 427 s each on 8 vCPUs (AMD EPYC).", "single points in HSE06, DD-PBE0, HISS, with the search for lower states, in our DFT code, 6 runs (157 atoms): 35 to 211 s each on one H100.", "HSE06 saddle search and single point, in our DFT code, 3 runs (157 atoms): 24 to 40 s each on one H100.", "r²SCAN relaxation and single point, in our DFT code, 3 runs (157 atoms): 172 to 232 s each on 8 vCPUs (AMD EPYC, Intel Xeon).", "HSE06 relaxation and single point, in our DFT code, 3 runs (157 atoms): 26 to 29 s each on one H100.", "the whole cell's rough r²SCAN force constants, by finite differences, in our DFT code, 5 runs (157 atoms): 153 to 188 s each on one H100."]}